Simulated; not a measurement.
{"material": "amorphous Si₆₂Sr₂₆Al₁₂ oxide", "family": "silicate, aluminate and oxynitride glasses", "design": {"Al": 12, "Mg": 0, "Sr": 26, "La": 0, "Y": 0, "Sc": 0, "Ta": 0, "Ti": 0, "nitrogen": 0}, "nominal_atomic_percent": {"Si": 23.13, "Sr": 9.7, "Al": 4.48, "O": 62.69}, "method": "One small cell of this glass, which a learned potential quenched from the melt. r²SCAN in the DFT code relaxed the atoms without spin, in a cell whose volume the potential had set, and HSE06 was run on the result. A gap lies between a cell's highest filled and lowest empty levels at Γ, so tail and defect states count. The formation energy is from the elements' crystals and O₂ and N₂ molecules, with no correction. The quench is many orders of magnitude faster than any real melt's, and the glass has no hydrogen or pores, so a deposited film may be denser or lighter. This composition may crystallise or unmix when it is really melted.", "check_against_measurements": "None of these values has been checked against measurements.", "atoms_in_the_cell": {"Al": 4, "O": 52, "Si": 19, "Sr": 8}, "shows_crystalline_order": false, "formation_energy_ev_per_atom": -3.062, "r2scan_gap_ev": 4.027, "hse06_gap_ev": 5.058, "relaxation": {"converged": true, "steps": 6, "energy_change_ev": -0.121, "largest_force_left_ev_per_angstrom": 0.049}, "structure_from_the_learned_potential": {"cubic_cell_side_angstrom": 10.702, "positions_angstrom": {"Al": [[0.674, 7.859, 5.501], [4.278, 9.998, 1.483], [2.663, 3.309, 4.415], [1.556, 0.646, 1.106]], "O": [[5.04, 6.483, 0.884], [4.532, 4.762, 7.982], [9.511, 2.03, 3.095], [3.193, 4.603, 0.345], [3.462, 1.276, 8.998], [5.839, 4.063, 4.852], [3.654, 9.621, 7.862], [2.085, 2.326, 1.23], [0.208, 0.014, 4.192], [5.862, 0.112, 8.721], [5.546, 0.484, 1.403], [9.804, 1.731, 5.795], [7.325, 2.519, 1.477], [1.059, 2.753, 9.58], [0.231, 3.864, 6.881], [7.387, 4.631, 8.484], [4.166, 7.124, 7.057], [7.475, 8.039, 7.523], [6.797, 9.504, 3.776], [5.841, 7.034, 4.342], [0.331, 10.155, 1.664], [9.419, 6.33, 8.149], [2.303, 6.988, 1.081], [6.199, 1.742, 3.637], [4.746, 9.184, 5.475], [9.619, 8.893, 8.92], [1.219, 2.319, 4.31], [10.134, 7.354, 1.07], [9.548, 2.176, 8.408], [9.706, 1.971, 0.438], [8.219, 0.134, 1.808], [9.653, 4.36, 9.943], [2.565, 4.367, 5.733], [4.754, 3.012, 1.701], [4.169, 9.636, 10.432], [0.691, 6.107, 5.395], [2.747, 4.224, 2.912], [3.564, 6.764, 9.507], [9.929, 8.277, 6.353], [3.926, 2.146, 4.71], [8.402, 5.832, 2.324], [1.399, 0.249, 10.071], [2.198, 8.621, 6.003], [1.916, 5.794, 7.767], [2.822, 10.683, 2.054], [1.199, 1.355, 7.468], [0.878, 8.303, 3.756], [9.201, 8.986, 3.301], [8.018, 6.377, 10.408], [6.068, 1.802, 6.297], [4.491, 8.909, 2.847], [7.573, 8.282, 1.389]], "Si": [[7.871, 9.433, 2.534], [5.905, 1.881, 2.057], [10.575, 2.304, 7.126], [3.672, 8.602, 6.615], [8.719, 1.673, 1.703], [3.154, 3.475, 1.51], [8.595, 5.382, 9.201], [0.006, 9.497, 3.092], [1.301, 5.026, 6.446], [4.331, 10.526, 9.058], [5.468, 8.54, 4.052], [5.535, 2.496, 4.957], [8.613, 6.915, 1.183], [9.118, 7.935, 7.748], [10.135, 2.83, 9.815], [1.804, 1.399, 9.01], [10.5, 1.594, 4.307], [3.514, 5.962, 8.092], [3.536, 6.24, 0.398]], "Sr": [[5.752, 2.798, 8.498], [6.142, 7.951, 9.91], [0.859, 8.461, 10.253], [2.775, 10.671, 4.419], [0.749, 6.051, 2.64], [7.26, 10.427, 6.685], [6.133, 5.246, 2.704], [6.349, 5.826, 6.461]]}}, "structure_relaxed_by_dft": {"cubic_cell_side_angstrom": 10.702, "positions_angstrom": {"Al": [[0.653, 7.887, 5.522], [4.251, 9.954, 1.467], [2.691, 3.322, 4.396], [1.549, 0.65, 1.106]], "O": [[5.025, 6.535, 0.901], [4.523, 4.717, 7.904], [9.512, 2.029, 3.07], [3.272, 4.575, 0.329], [3.445, 1.268, 8.983], [5.83, 4.047, 4.816], [3.704, 9.599, 7.859], [2.089, 2.319, 1.23], [0.222, 0.052, 4.218], [5.86, 0.14, 8.746], [5.546, 0.415, 1.407], [9.821, 1.797, 5.772], [7.308, 2.472, 1.475], [1.058, 2.776, 9.578], [0.256, 3.899, 6.867], [7.405, 4.659, 8.511], [4.192, 7.105, 7.029], [7.452, 7.999, 7.496], [6.776, 9.502, 3.777], [5.848, 7.029, 4.329], [0.292, 10.208, 1.692], [9.438, 6.363, 8.204], [2.281, 6.953, 1.014], [6.178, 1.692, 3.648], [4.757, 9.179, 5.473], [9.495, 8.924, 8.96], [1.213, 2.378, 4.251], [10.137, 7.376, 1.131], [9.554, 2.24, 8.394], [9.68, 1.977, 0.416], [8.217, 0.114, 1.81], [9.662, 4.378, 9.985], [2.575, 4.391, 5.7], [4.757, 2.938, 1.692], [4.152, 9.629, 10.414], [0.674, 6.134, 5.401], [2.814, 4.225, 2.89], [3.614, 6.718, 9.477], [9.93, 8.301, 6.408], [3.92, 2.129, 4.727], [8.42, 5.805, 2.365], [1.373, 0.256, 10.069], [2.201, 8.621, 6.025], [1.944, 5.806, 7.737], [2.81, 10.664, 2.038], [1.182, 1.384, 7.481], [0.882, 8.349, 3.778], [9.196, 9.011, 3.352], [8.042, 6.379, 10.456], [6.079, 1.802, 6.307], [4.455, 8.886, 2.853], [7.572, 8.25, 1.452]], "Si": [[7.867, 9.421, 2.558], [5.894, 1.813, 2.064], [10.58, 2.351, 7.111], [3.688, 8.578, 6.612], [8.707, 1.65, 1.69], [3.179, 3.457, 1.497], [8.608, 5.404, 9.232], [10.697, 9.53, 3.122], [1.326, 5.055, 6.418], [4.332, 10.527, 9.059], [5.459, 8.522, 4.042], [5.535, 2.484, 4.958], [8.629, 6.892, 1.237], [9.084, 7.948, 7.779], [10.141, 2.858, 9.813], [1.793, 1.41, 9.019], [10.514, 1.63, 4.292], [3.544, 5.936, 8.059], [3.546, 6.228, 0.37]], "Sr": [[5.775, 2.809, 8.518], [6.202, 7.972, 9.907], [0.77, 8.465, 10.245], [2.81, 10.647, 4.402], [0.774, 6.058, 2.645], [7.143, 10.361, 6.653], [6.112, 5.251, 2.678], [6.381, 5.799, 6.423]]}}, "run_times": ["a learned potential's quench at 7 K/ps in LAMMPS, 4 melts to a run, 4 runs (402 atoms): 2,720 to 2,979 s each on 4 vCPUs (AMD EPYC, Intel Xeon).", "a learned potential's quench of 6 small cells in LAMMPS (80 atoms): 176 s on 4 vCPUs (AMD EPYC).", "r²SCAN relaxation, 6 runs (78 to 83 atoms): 23 to 90 s each on 16 vCPUs (AMD EPYC, Intel Xeon).", "r²SCAN single point, 6 runs (78 to 83 atoms): 5 to 23 s each on 16 vCPUs (AMD EPYC, Intel Xeon).", "HSE06 single point, 6 runs (78 to 83 atoms): 12 to 50 s each on 16 vCPUs (AMD EPYC, Intel Xeon)."]}